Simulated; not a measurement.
{"property": "local vibrational modes of a defect", "host": "α-quartz SiO₂", "formula": "SiO2", "defect": "N on a site of O paired with an interstitial Cu", "symbol": "N_O–Cu_i", "charge": "+2", "space_group_of_the_host": "P3_221", "series": ["Local modes of N on a site of O paired with another defect, in α-quartz SiO₂", "Local modes of N_O–Cu_i in α-quartz SiO₂, by charge", "Local modes of N_O–Cu_i(+2) across hosts"], "method": "Every value is calculated by DFT, and not measured, in the plane-wave PAW program VASP 6.6.1, and is in the meta-GGA r²SCAN unless it's under another method's name. The cell has 72 sites, on the lattice of r²SCAN in our DFT code, with one mean-value k-point, a cutoff of 500 eV and the PAW files Cu_GW, N_GW_new, O_GW_new and Si. Its charge has a uniform background, and its forces no correction for that. Each run began with a rough one in PBEsol, from neutral atoms, whose mismatch in charge can set off a BRMIX warning there. The form and spin that it starts from were the lowest at this charge in HSE06, in a search of many sites, shapes and spins in our DFT code, on an earlier build, in which this charge is stable for some Fermi levels. That leaves out states whose carrier spreads into the host's bands. Such a search misses a lower form in about 4% of cases. r²SCAN relaxed that start, and moved the light atom (N#1) by ±0.02 Å along three axes. The other force constants began as the perfect supercell's in r²SCAN, with guessed springs for new bonds. Those that a local mode needs were then calculated, by further moves along it, until at least 95% of it lay along calculated moves. That analysis is by our own code. To compare methods, the screened hybrid HSE06 and the GGAs PBEsol and RPBE were each set to relax the defect in that cell, and to move it there along the highest of those modes, up to three (only the highest of a degenerate set), allowing for a small change in their shape. All keep that one lattice. Each method's own would change its values. There is no dispersion term, spin–orbit coupling, temperature or zero-point expansion of the lattice.", "lab_check": "For modes of heavier atoms, r²SCAN passed a check against 45 measured lines in semiconductors, with none in an oxide. It found no mode for one. Its harmonic values of the rest were 2.0% off on average and 9% at worst, and its changes between defects in one host were 8% off, with the right sign in 269 of the 270 that were over 3%. HSE06 was about 2% off, and PBEsol and RPBE 3 to 4% too low. Over both H and heavier atoms, 45 isotope shifts were 4.6% off. Most of the measured lines were read in abstracts, reviews and tables, and no mode in a gap of the host's bands was among them.", "known_error": "In 95 defects in oxides, nitrides and other crystals with wide gaps, a cell of about twice this size changed local modes by 0.5% on average and 2.6% at most, but for one that relaxed otherwise. A 2×2×2 k-mesh changed those of about 120 defects by 0.2% on average and 3% at most. Harder PAW files at 950 eV changed 115 defects' modes by 0.5% on average and 7% at most. Moving every atom changed three defects' by at most 0.2%. A mode near a band's edge can count as local in one cell and not in another, and one can be missed if it's weakly localised, above all in a gap, or if it lies mostly on a displaced neighbour. Under 1,000 cm⁻¹ HSE06's values, which come from its forces, are now and then rough. ", "definitions": "A local mode here lies outside the perfect crystal's phonon bands (over 1% above their top, or in a gap and 2.5% clear of them), and has at least 30% of its kinetic energy on the light atoms and their neighbours. The defect's other atoms may have modes of their own, which are given apart, and only where they were calculated and lie over 2% above the bands. The point group is that of the atoms within about 3 Å of the defect, to 0.05 Å. Modes that it makes degenerate are given as one, at their mean, since the cell's shape and its k-points can split them, and can lower the point group too. Wavenumbers are harmonic unless they're called anharmonic, and are for each element's commonest isotope. Whether a mode shows in infrared absorption or Raman scattering isn't calculated. A light atom's force constants and own wavenumbers are with every other atom held, along its three principal axes, and aren't lines of a spectrum. Its quartiles are those of the wavenumbers among which its kinetic energy along that axis is shared once all atoms move. Inside the host's bands these are rough, since they rest mostly on the perfect crystal's force constants, and are no sharp lines. A small v is a vacancy.", "notes": ["In the search this charge was not stable in r²SCAN, so it may not occur in equilibrium.", "In the run with a net spin of 0 μB the energy stopped changing before the density was self-consistent, so that energy is rough."], "structure_in_r²SCAN": {"shape": "One N lies on a 2-fold site of O, with 2 Si at 1.75 to 1.76 Å and 1 Cu at 1.82 Å. One Cu lies between the sites, with 1 N at 1.82 Å and 4 O at 1.91 to 2.49 Å. Those two atoms are 1.82 Å apart.", "point_group": "C1", "atoms_Å": {"N#1": "0.000 0.000 0.000", "Si#2": "1.045 1.174 0.779", "Si#3": "-0.086 -1.304 -1.178", "Cu#4": "-1.590 0.876 -0.176", "O#5": "-1.184 -0.582 -2.157", "O#6": "-0.070 2.241 1.290"}, "largest_force_left_eV/Å": 0.01}, "electrons_in_r²SCAN": {"net_spin_μB": 2, "moments_in_the_atoms'_spheres_μB": {"N#1": 0.67, "Cu#4": 0.66, "O#5": 0.07}, "least_gap_within_one_spin_at_the_k_point_eV": 1.23, "energies_of_other_net_spins_above_it_unrelaxed_eV": {"0 μB, with every electron paired (opposed spins weren't tried, and may lie lower)": 0.87, "4 μB": 6.63}}, "top_of_the_host's_phonon_bands_in_r²SCAN": "1226 cm⁻¹, from the force constants of a perfect cell of 144 sites. Those lack the long-range field of the longest longitudinal optical waves, which may lie higher, or in a gap. Without that field a gap among the optical bands can also close, and a mode in it then isn't listed.", "local_modes": [{"r²SCAN_wavenumber_cm⁻¹": 958, "degeneracy": 1, "lies": "in the gap between the host's phonon bands, from 861 to 1062 cm⁻¹", "shares_of_its_kinetic_energy": {"N#1": 0.58, "O#5": 0.1, "Si#2": 0.1, "Si#3": 0.08, "O#6": 0.07}, "moves_for_a_longest_of_1": {"N#1": "-0.34 -0.73 -0.59", "Si#2": "0.05 0.24 0.15", "Si#3": "0.10 0.12 0.21", "O#5": "-0.33 0.08 -0.19", "O#6": "0.18 -0.21 -0.15"}, "changes_of_bonds_with_those_moves": {"N#1–Si#2": 1.21, "N#1–Si#3": -1.19}, "direction_of_N#1's_move": "54° from the c axis", "isotopes_in_r²SCAN": [{"change": "¹⁵N in place of ¹⁴N at N#1", "wavenumber_cm⁻¹": 937, "shift_cm⁻¹": -20.4}], "by_method_cm⁻¹": {"r²SCAN": 958, "HSE06": 957, "PBEsol": 953, "RPBE": 934}, "methods'_range_as_%_of_their_mean": 2.5}], "light_atoms_in_r²SCAN": [{"atom": "N#1", "neighbours_Å": {"Si#2": 1.754, "Si#3": 1.759, "Cu#4": 1.823}, "principal_axes": [{"axis": "-0.34 -0.73 -0.60", "force_constant_eV/Å²": 42.1, "own_wavenumber_cm⁻¹": 904, "quartiles_cm⁻¹": [960, 960, 960]}, {"axis": "-0.90 0.43 -0.01", "force_constant_eV/Å²": 20.8, "own_wavenumber_cm⁻¹": 635, "quartiles_cm⁻¹": [630, 630, 720]}, {"axis": "-0.27 -0.54 0.80", "force_constant_eV/Å²": 9.08, "own_wavenumber_cm⁻¹": 420, "quartiles_cm⁻¹": [320, 430, 460]}]}], "bonds_by_method_Å": {"mean from N#1 to Si#2 and Si#3": {"r²SCAN": 1.757, "HSE06": 1.762, "PBEsol": 1.75, "RPBE": 1.76}}, "host_crystal": {"primitive_cell_Å": ["4.9192 0.0000 0.0000", "-2.4596 4.2602 0.0000", "0.0000 0.0000 5.4160"], "supercell_matrices": {"72 sites": [[-1, -2, -1], [1, 2, -1], [2, 0, -1]]}}, "run_times": ["r²SCAN relaxation, force constants and local modes, in VASP, in the small cell (73 atoms): 2,086 s on 16 vCPUs (AMD EPYC).", "HSE06 relaxation and displacements, in VASP, in the small cell (73 atoms): 5,880 s on 32 vCPUs (Intel Xeon).", "PBEsol relaxation and displacements, in VASP, in the small cell (73 atoms): 898 s on 16 vCPUs (AMD EPYC).", "RPBE relaxation and displacements, in VASP, in the small cell (73 atoms): 526 s on 16 vCPUs (Intel Xeon).", "r²SCAN single point at another spin, in VASP, in the small cell, 2 runs (73 atoms): 160 to 484 s each on 16 vCPUs (AMD EPYC)."]}